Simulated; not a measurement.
{"formula": "TiSeO3F2", "space_group": "P2_1/c", "property": "effective masses", "method": {"name": "r²SCAN+rVV10 without spin–orbit coupling or phonons, as the bare bands' conductivity masses, averaged over each edge's carriers at 300 K", "program": "The DFT code and BoltzTraP2 26.3.1"}, "notes": ["A carrier's mass is the harmonic mean over directions.", "The distance to the next band is the least at one k-point, among the states within 0.1 eV of the edge.", "Values are capped at 50 mₑ. A heavier mass is only rough, and the interpolation's noise can make it far too light.", "Coordinates of k are in the reciprocal axes of the conventional cell.", "The remaining notes are on the crystal's structure and ground state.", "In a wide-gap oxide of Ti, V, Nb, Ta, Mo or W, the gap in r²SCAN+rVV10 is typically 0 to 15% below the measured edge of absorption, by our tests."], "caution": "Some of these results are doubtful; see the notes after them.", "structure": {"cell": {"a": 6.524, "b": 7.309, "c": 17.319, "beta": 112.12}, "sites": [["Ti", "4e", 0.1171, 0.1015, 0.372], ["Ti", "4e", 0.1216, 0.5792, 0.3723], ["Se", "4e", 0.3387, 0.1592, 0.642], ["Se", "4e", 0.4448, 0.6614, 0.6433], ["O", "4e", 0.052, 0.1589, 0.8732], ["O", "4e", 0.1656, 0.1622, 0.1292], ["O", "4e", 0.1828, 0.5209, 0.1466], ["O", "4e", 0.394, 0.52, 0.3547], ["O", "4e", 0.4074, 0.1585, 0.3678], ["O", "4e", 0.4772, 0.6793, 0.7511], ["F", "4e", 0.0168, 0.0972, 0.2494], ["F", "4e", 0.1953, 0.6586, 0.8603], ["F", "4e", 0.2175, 0.0629, 0.4828], ["F", "4e", 0.2649, 0.6093, 0.4833]], "relaxed_in": "r²SCAN+rVV10", "starting_structure": "a guess, made by putting other elements into another crystal's structure, and relaxing or resizing it with learned potentials"}, "values": {"electron_mass_mₑ": 11, "electron_masses_by_direction_mₑ": {"along a": 6.4, "along b": 9.2, "normal to the ab plane": "over 50"}, "electron_density_of_states_mass_mₑ": 17, "effective_density_of_conduction_states_at_300_K_per_cm3": 1.8e+21, "conduction_bottom_at": "Γ", "distance_to_the_next_conduction_band_eV": 0.0, "hole_mass_mₑ": 3.7, "hole_masses_by_direction_mₑ": {"along b": 3.2, "along c": 3.8, "normal to the bc plane": 4.4}, "hole_density_of_states_mass_mₑ": 4.4, "effective_density_of_valence_states_at_300_K_per_cm3": 2.3e+20, "valence_top_at": "near k = (0.39, 0, −0.44)", "distance_to_the_next_valence_band_eV": 0.0}, "ground_state": {"method": "r²SCAN+rVV10", "program": "dft", "energy_above_hull_meV_per_atom": 0, "magnetic_order": "none"}, "notes_on_the_results": {"notes": ["Electrons, whose edge lies at Γ: 6.40 mₑ along a, 9.20 along b and over 66 normal to the ab plane, with a harmonic mean of 10.7. Their density-of-states mass, with all bands and valleys, is 17.1 mₑ. At the edge's own wavevector, the next band lies 0.03 eV higher. Among the states within 0.1 eV of the edge, that vertical distance falls to zero."], "on_the_method": {"known_error": "We have no test on bands as narrow as its electrons' and holes', whose masses depend strongly on the functional, and whose real carriers often hop as small polarons."}}, "run_times": {"this_property": ["r²SCAN+rVV10 single point with band energies, 6 runs (56 atoms, 18 k-points): from 22 s (bands at 1 k-point) to 4.5 min (bands at 320 k-points) on 16 vCPUs, summing to 12 min.", "BoltzTraP2, band interpolation and Boltzmann transport (56 atoms, 18 bands, 327 irreducible k-points): 6 s on 4 vCPUs (AMD EPYC).", "Together these used 3.1 vCPU-hours."]}}